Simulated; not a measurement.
{"formula": "FeNbTe5", "space_group": "Cmcm", "property": "magnetic ground state among collinear orders", "method": {"name": "r²SCAN+rVV10", "program": "dft", "known_error": "On metals of V to Ni other than oxides and halides in our tests, it told rightly whether a magnet has a net moment or is an antiferromagnet in 82 of 96, made strong magnets' net moments 14% too large on average, and gave moments to 13 of 22 that have no magnetic order. Its competing phases and elements may have used any of our builds. Put on one zero, their energies agreed within 0.13 meV per atom in nine of ten, but about one magnetic run in fifty ended in another state."}, "notes": ["The moments are spins alone, and a site's is that within a sphere whose radius is about 0.4 of its atom's shortest bond.", "A label such as Te1 counts that element's sites, in the structure's order.", "The values with spin–orbit coupling rest on a further run, with no atom moved and the spins started along c. All the others leave it out.", "Plain r²SCAN's moments in the antiferromagnetic metals that we tested were about right where the measured ones are large, but 1 to 2 μB too high where those are about 2 μB or less. Plain r²SCAN also gives moments, small or large, to many metals that have no magnetic order."], "caution": "Some of these results are doubtful; see the notes after them.", "structure": {"cell": {"a": 3.675, "b": 13.562, "c": 15.296}, "sites": [["Fe", "4a", 0, 0, 0], ["Nb", "4c", 0, 0.4877, 0.25], ["Te", "4c", 0, 0.8301, 0.25], ["Te", "8f", 0, 0.1012, 0.1469], ["Te", "8f", 0, 0.3891, 0.0756]], "relaxed_in": "r²SCAN+rVV10", "starting_structure": "a guess, made by putting other elements into another crystal's structure, and relaxing or resizing it with learned potentials"}, "values": {"magnetic_order": "antiferromagnetic", "kind_of_order_is_decided_in_this_method": false, "net_moment_μB_per_formula_unit": 0.0, "site_moments_μB": {"Fe": [2.54, -2.54], "Nb": [0.08, -0.08], "Te1": [0.03, -0.03], "Te2": [0.05, -0.05], "Te3": [0.05, -0.05]}, "with_spin_orbit": {"sizes_of_spin_moments_μB": {"Fe": 2.5}}, "without_it_on_the_same_k_points": {"sizes_of_spin_moments_μB": {"Fe": 2.49}}, "list_of_orders": [{"order": "the ground state's order (spins opposed in none of the Fe–Fe pairs at 3.67 Å, all at 7.04 Å and none at 7.65 Å)", "energy_meV_per_magnetic_atom": -1.8}, {"order": "parallel spins", "energy_meV_per_magnetic_atom": 0}, {"order": "spins opposed in half of the Fe–Fe pairs at 3.67 Å, 3/4 at 7.04 Å and none at 7.65 Å", "energy_meV_per_magnetic_atom": 10.1}, {"order": "spins opposed in all of the Fe–Fe pairs at 3.67 Å, half at 7.04 Å and all at 7.65 Å", "energy_meV_per_magnetic_atom": 15.4}]}, "ground_state": {"method": "r²SCAN+rVV10", "program": "dft", "energy_above_hull_meV_per_atom": 37}, "notes_on_the_results": {"notes": ["By their coarse meshes of k-points, the list's energies can be several meV off.", "The magnetic order is undecided, since the lowest states are too close to rank with confidence. One of them has a net moment of 2.3 μB per formula unit, and the values are for another. Spins are parallel out to 3.67 Å, and opposed in all of the Fe–Fe pairs at 7.03 Å and in none at 7.35 Å. The spins form alternating (010) layers, 6.8 Å apart.", "This is the lowest state found from 11 collinear starts. The list's distances and energies, per Fe, are from rougher runs with fewer k-points, on the structure relaxed from parallel spins. With the two compared states relaxed and with the full k-points, this state lies 0.6 meV per Fe below parallel spins. The list leaves out further states, from +19.0 up."]}}